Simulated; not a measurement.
{"series": "Fe clusters on α-cristobalite SiO₂(101) with 2.4 OSiMe₃ and 2.4 OH per nm²", "what_changes": "the number of atoms", "about": "These values are gathered from the members' own records, and the series may have further members that aren't given here. A pair of members is compared in the methods that have both. The methods disagree on it if two put it in opposite orders, each by more than any stated margin, and it's otherwise too close to tell if one is within that margin. Signs are counted likewise. A percentage is null where the mean size is within the margin. Agreement between methods doesn't show that they're right.", "quantities": [{"quantity": "heaped less flat, for the whole cluster (positive if flat is lower), in eV", "methods_and_checks": ["Slab DFT in our DFT code, on the lowest flat and heaped clusters that a search with learned potentials and DFT found. Each semilocal method relaxed those, and any hybrid's or VASP's values are single points. A positive binding is a gain. One that breaks or much stretches a bond of the slab counts as reacted, and is used only where no other was found, or where most clusters react. A cluster is heaped if an atom sits on top of others, or stands over 1.2 Å above one and clearly further from the slab, so an upright one counts. Any other is called flat, and can be tilted, puckered or even three-dimensional. Either may be a saddle. This method missed our own marks against measurements. In r²SCAN+rVV10, dimers' binding on metals had a median error of 47% (0.09 eV; always guessing the measured median gives 34%), too strong in 6 of 14, with the right sign in 10 of 11 changes over 0.1 eV. Lone atoms' binding, nearly all on metals, had a median error of 26% (0.53 eV; always guessing the measured median gives 15%), too strong in 21 of 26, with the right sign in 48 of 62 changes over 0.1 eV. Whether the flat cluster of six is the lower gave the observed wetting in 50 of 59 pairs, and wrongly said 'wets' in 9 and 'does not wet' in 0, while guessing that metals alone are wetted gets 50. No nitride, silica or passivated face was among these. The search can miss a form's lowest cluster, and the slab, its mesh or a sheet's cell can be too small. A search of twice the effort from another seed, on 25 random pairs whose surface mostly stays intact, ended over 0.1 eV lower for 8 of 129 structures and as much higher for 1 (by at most 1.2 eV, or 11% of that one's binding against free atoms). It found 6 forms that the first hadn't, and missed 3. With a denser mesh (and a metal one layer thicker) or a wider sheet, the binding per atom of 12 clusters of four against free atoms moved by at most 0.09 eV (2%). Heaped less flat moved by at most 0.11 eV (10% of its mean size), but for one case whose new search missed the lowest heap, by 2.0 eV."], "members": [{"member": "2 atoms", "note": "Its flat form's atoms differ in height by 1.1 Å, so that form isn't a level layer. A reacted structure lies 1.8 eV lower in r²SCAN+rVV10. Its own record lists doubts.", "r²SCAN+rVV10": 0.08, "PBEsol": 0.02, "rev-vdW-DF2": 0.04, "HSE06+D3(BJ)": 0.07}, {"member": "3 atoms", "note": "A reacted structure lies 2.4 eV lower in r²SCAN+rVV10. Its own record lists doubts.", "r²SCAN+rVV10": -0.24, "PBEsol": 0.41, "rev-vdW-DF2": 0.15}], "agreement": {"margin": 0.05, "all methods": {"on_each_member's_sign": {"agree": 0, "disagree": 1, "too_close_to_tell": 1}, "on_each_pair's_order": {"agree": 0, "disagree": 1}}, "PBEsol against r²SCAN+rVV10": {"on_each_member's_sign": {"agree": 0, "disagree": 1, "too_close_to_tell": 1}, "on_each_pair's_order": {"agree": 0, "disagree": 1}, "mean_difference": 0.295, "mean_absolute_difference_as_percent_of_the_mean_size": 221.9, "mean_absolute_difference_in_changes_between_members_as_percent_of_their_mean_size": 221.9}, "rev-vdW-DF2 against r²SCAN+rVV10": {"on_each_member's_sign": {"agree": 0, "disagree": 1, "too_close_to_tell": 1}, "on_each_pair's_order": {"agree": 0, "disagree": 1}, "mean_difference": 0.175, "mean_absolute_difference_as_percent_of_the_mean_size": 134.4, "mean_absolute_difference_in_changes_between_members_as_percent_of_their_mean_size": 134.4}}}, {"quantity": "binding of the last atom, against a lone adatom, in eV", "methods_and_checks": ["Slab DFT in our DFT code, on the lowest flat and heaped clusters that a search with learned potentials and DFT found. Each semilocal method relaxed those, and any hybrid's or VASP's values are single points. A positive binding is a gain. One that breaks or much stretches a bond of the slab counts as reacted, and is used only where no other was found, or where most clusters react. A cluster is heaped if an atom sits on top of others, or stands over 1.2 Å above one and clearly further from the slab, so an upright one counts. Any other is called flat, and can be tilted, puckered or even three-dimensional. Either may be a saddle. This method missed our own marks against measurements. In r²SCAN+rVV10, dimers' binding on metals had a median error of 47% (0.09 eV; always guessing the measured median gives 34%), too strong in 6 of 14, with the right sign in 10 of 11 changes over 0.1 eV. Lone atoms' binding, nearly all on metals, had a median error of 26% (0.53 eV; always guessing the measured median gives 15%), too strong in 21 of 26, with the right sign in 48 of 62 changes over 0.1 eV. Whether the flat cluster of six is the lower gave the observed wetting in 50 of 59 pairs, and wrongly said 'wets' in 9 and 'does not wet' in 0, while guessing that metals alone are wetted gets 50. No nitride, silica or passivated face was among these. The search can miss a form's lowest cluster, and the slab, its mesh or a sheet's cell can be too small. A search of twice the effort from another seed, on 25 random pairs whose surface mostly stays intact, ended over 0.1 eV lower for 8 of 129 structures and as much higher for 1 (by at most 1.2 eV, or 11% of that one's binding against free atoms). It found 6 forms that the first hadn't, and missed 3. With a denser mesh (and a metal one layer thicker) or a wider sheet, the binding per atom of 12 clusters of four against free atoms moved by at most 0.09 eV (2%). Heaped less flat moved by at most 0.11 eV (10% of its mean size), but for one case whose new search missed the lowest heap, by 2.0 eV."], "members": [{"member": "2 atoms", "note": "Its flat form's atoms differ in height by 1.1 Å, so that form isn't a level layer. A reacted structure lies 1.8 eV lower in r²SCAN+rVV10. Its own record lists doubts.", "r²SCAN+rVV10": 1.36, "PBEsol": 2.64, "rev-vdW-DF2": 2.28, "HSE06+D3(BJ)": 0.52}, {"member": "3 atoms", "note": "A reacted structure lies 2.4 eV lower in r²SCAN+rVV10. Its own record lists doubts.", "r²SCAN+rVV10": 2.08, "PBEsol": 3.0, "rev-vdW-DF2": 2.29}, {"member": "4 atoms", "note": "Its flat form's atoms differ in height by 0.8 Å, so that form isn't a level layer. A reacted structure lies 0.9 eV lower in r²SCAN+rVV10. Its own record lists doubts.", "r²SCAN+rVV10": 2.8, "PBEsol": 3.81, "rev-vdW-DF2": 3.11}, {"member": "5 atoms", "note": "In r²SCAN+rVV10 the lone adatom has sunk into the surface, while 3 of the 5 atoms of the cluster that the energies use lie over 1.5 Å higher. So its bindings against lone adatoms include the cost of bringing those up, and don't say how atoms bind when they meet on top of the surface. A reacted structure lies 0.9 eV lower in r²SCAN+rVV10. Its own record lists doubts.", "r²SCAN+rVV10": 2.54, "PBEsol": 2.78, "rev-vdW-DF2": 2.79}, {"member": "6 atoms", "note": "In r²SCAN+rVV10 the lone adatom has sunk into the surface, while 4 of the 6 atoms of the cluster that the energies use lie over 1.5 Å higher. So its bindings against lone adatoms include the cost of bringing those up, and don't say how atoms bind when they meet on top of the surface. A reacted structure lies 2.8 eV lower in r²SCAN+rVV10. Its own record lists doubts.", "r²SCAN+rVV10": 2.53, "PBEsol": 3.03, "rev-vdW-DF2": 2.76}], "agreement": {"margin": 0.05, "all methods": {"on_each_member's_sign": {"agree": 5, "disagree": 0}, "on_each_pair's_order": {"agree": 6, "disagree": 1, "too_close_to_tell": 3}}, "PBEsol against r²SCAN+rVV10": {"on_each_member's_sign": {"agree": 5, "disagree": 0}, "on_each_pair's_order": {"agree": 7, "disagree": 1, "too_close_to_tell": 2}, "mean_difference": 0.79, "mean_absolute_difference_as_percent_of_the_mean_size": 34.9, "mean_absolute_difference_in_changes_between_members_as_percent_of_their_mean_size": 77.5}, "rev-vdW-DF2 against r²SCAN+rVV10": {"on_each_member's_sign": {"agree": 5, "disagree": 0}, "on_each_pair's_order": {"agree": 8, "disagree": 0, "too_close_to_tell": 2}, "mean_difference": 0.384, "mean_absolute_difference_as_percent_of_the_mean_size": 17.0, "mean_absolute_difference_in_changes_between_members_as_percent_of_their_mean_size": 44.9}}}, {"quantity": "energy per atom over the bulk metal, in eV", "methods_and_checks": ["Slab DFT in our DFT code, on the lowest flat and heaped clusters that a search with learned potentials and DFT found. Each semilocal method relaxed those, and any hybrid's or VASP's values are single points. A positive binding is a gain. One that breaks or much stretches a bond of the slab counts as reacted, and is used only where no other was found, or where most clusters react. A cluster is heaped if an atom sits on top of others, or stands over 1.2 Å above one and clearly further from the slab, so an upright one counts. Any other is called flat, and can be tilted, puckered or even three-dimensional. Either may be a saddle. This method missed our own marks against measurements. In r²SCAN+rVV10, dimers' binding on metals had a median error of 47% (0.09 eV; always guessing the measured median gives 34%), too strong in 6 of 14, with the right sign in 10 of 11 changes over 0.1 eV. Lone atoms' binding, nearly all on metals, had a median error of 26% (0.53 eV; always guessing the measured median gives 15%), too strong in 21 of 26, with the right sign in 48 of 62 changes over 0.1 eV. Whether the flat cluster of six is the lower gave the observed wetting in 50 of 59 pairs, and wrongly said 'wets' in 9 and 'does not wet' in 0, while guessing that metals alone are wetted gets 50. No nitride, silica or passivated face was among these. The search can miss a form's lowest cluster, and the slab, its mesh or a sheet's cell can be too small. A search of twice the effort from another seed, on 25 random pairs whose surface mostly stays intact, ended over 0.1 eV lower for 8 of 129 structures and as much higher for 1 (by at most 1.2 eV, or 11% of that one's binding against free atoms). It found 6 forms that the first hadn't, and missed 3. With a denser mesh (and a metal one layer thicker) or a wider sheet, the binding per atom of 12 clusters of four against free atoms moved by at most 0.09 eV (2%). Heaped less flat moved by at most 0.11 eV (10% of its mean size), but for one case whose new search missed the lowest heap, by 2.0 eV."], "members": [{"member": "2 atoms", "note": "Its flat form's atoms differ in height by 1.1 Å, so that form isn't a level layer. A reacted structure lies 1.8 eV lower in r²SCAN+rVV10. Its own record lists doubts.", "r²SCAN+rVV10": 3.46, "PBEsol": 3.68, "rev-vdW-DF2": 3.33}, {"member": "3 atoms", "note": "A reacted structure lies 2.4 eV lower in r²SCAN+rVV10. Its own record lists doubts.", "r²SCAN+rVV10": 3.0, "PBEsol": 3.12, "rev-vdW-DF2": 2.94}, {"member": "4 atoms", "note": "Its flat form's atoms differ in height by 0.8 Å, so that form isn't a level layer. A reacted structure lies 0.9 eV lower in r²SCAN+rVV10. Its own record lists doubts.", "r²SCAN+rVV10": 2.58, "PBEsol": 2.64, "rev-vdW-DF2": 2.55}, {"member": "5 atoms", "note": "A reacted structure lies 0.9 eV lower in r²SCAN+rVV10. Its own record lists doubts.", "r²SCAN+rVV10": 2.39, "PBEsol": 2.55, "rev-vdW-DF2": 2.37}, {"member": "6 atoms", "note": "A reacted structure lies 2.8 eV lower in r²SCAN+rVV10. Its own record lists doubts.", "r²SCAN+rVV10": 2.26, "PBEsol": 2.46, "rev-vdW-DF2": 2.26}], "agreement": {"margin": 0.04, "all methods": {"on_each_member's_sign": {"agree": 5, "disagree": 0}, "on_each_pair's_order": {"agree": 10, "disagree": 0}}, "PBEsol against r²SCAN+rVV10": {"on_each_member's_sign": {"agree": 5, "disagree": 0}, "on_each_pair's_order": {"agree": 10, "disagree": 0}, "mean_difference": 0.152, "mean_absolute_difference_as_percent_of_the_mean_size": 5.6, "mean_absolute_difference_in_changes_between_members_as_percent_of_their_mean_size": 13.3}, "rev-vdW-DF2 against r²SCAN+rVV10": {"on_each_member's_sign": {"agree": 5, "disagree": 0}, "on_each_pair's_order": {"agree": 10, "disagree": 0}, "mean_difference": -0.048, "mean_absolute_difference_as_percent_of_the_mean_size": 1.8, "mean_absolute_difference_in_changes_between_members_as_percent_of_their_mean_size": 10.0}}}]}